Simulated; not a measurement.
{"series": "Paramagnetic pairs with Ga on a site of Al in wurtzite AlN, at the charge +2", "what_changes": "its partner (a small v is a vacancy)", "about": "These values are gathered from the members' own records, and the series may have further members that aren't given here. A pair of members is compared in the methods that have both. The methods disagree on it if two put it in opposite orders, each by more than any stated margin, and it's otherwise too close to tell if one is within that margin. Signs are counted likewise. A percentage is null where the mean size is within the margin. Agreement between methods doesn't show that they're right.", "quantities": [{"quantity": "the principal hyperfine coupling of ²⁷Al, for the shell and along the axis where it's largest in HSE06, in MHz", "methods_and_checks": ["These are calculated by DFT in VASP, in HSE06, a dielectric-dependent PBE0, r²SCAN and PBEsol, all at HSE06's static structure, with no spin–orbit coupling. Even in the hybrids, a small isotropic part can be off by tens of per cent or more for that reason, as each record's tests on radicals show. Each cell has one k-point. For the same spin density a coupling goes as 1/S. Against measured couplings, HSE06's median error in size was 7% for nuclei other than transition-metal guests' own, which passed our check, and 39% for those, which missed it: d³ and d⁵ ions were too small, and the d⁷ and d⁸ ions of Co, Ni and Cu too large."], "members": [{"member": "N_i, S = 1/2", "HSE06": 62.4, "DD-PBE0": 63.0, "r²SCAN": 68.9, "PBEsol": 71.5}, {"member": "v_N, S = 1/2", "HSE06": 61.8, "DD-PBE0": 61.1, "r²SCAN": 72.2, "PBEsol": 72.1}], "agreement": {"margin": 1.0, "all methods": {"on_each_member's_sign": {"agree": 2, "disagree": 0}, "on_each_pair's_order": {"agree": 0, "disagree": 1}}, "DD-PBE0 against HSE06": {"on_each_member's_sign": {"agree": 2, "disagree": 0}, "on_each_pair's_order": {"agree": 0, "disagree": 0, "too_close_to_tell": 1}, "mean_difference": -0.05, "mean_absolute_difference_as_percent_of_the_mean_size": 1.0, "mean_absolute_difference_in_changes_between_members_as_percent_of_their_mean_size": null}, "r²SCAN against HSE06": {"on_each_member's_sign": {"agree": 2, "disagree": 0}, "on_each_pair's_order": {"agree": 0, "disagree": 0, "too_close_to_tell": 1}, "mean_difference": 8.45, "mean_absolute_difference_as_percent_of_the_mean_size": 13.6, "mean_absolute_difference_in_changes_between_members_as_percent_of_their_mean_size": null}, "PBEsol against HSE06": {"on_each_member's_sign": {"agree": 2, "disagree": 0}, "on_each_pair's_order": {"agree": 0, "disagree": 0, "too_close_to_tell": 1}, "mean_difference": 9.7, "mean_absolute_difference_as_percent_of_the_mean_size": 15.6, "mean_absolute_difference_in_changes_between_members_as_percent_of_their_mean_size": null}}}, {"quantity": "the principal hyperfine coupling of ¹⁴N, for the shell and along the axis where it's largest in HSE06, in MHz", "methods_and_checks": ["These are calculated by DFT in VASP, in HSE06, a dielectric-dependent PBE0, r²SCAN and PBEsol, all at HSE06's static structure, with no spin–orbit coupling. Even in the hybrids, a small isotropic part can be off by tens of per cent or more for that reason, as each record's tests on radicals show. Each cell has one k-point. For the same spin density a coupling goes as 1/S. Against measured couplings, HSE06's median error in size was 7% for nuclei other than transition-metal guests' own, which passed our check, and 39% for those, which missed it: d³ and d⁵ ions were too small, and the d⁷ and d⁸ ions of Co, Ni and Cu too large."], "members": [{"member": "N_i, S = 1/2", "HSE06": 85.1, "DD-PBE0": 84.2, "r²SCAN": 96.3, "PBEsol": 68.2}, {"member": "v_N, S = 1/2", "note": "In PBEsol this coupling differs between the one k-point and a mesh by 12% of the larger.", "HSE06": 10.6, "DD-PBE0": 10.6, "r²SCAN": 12.3, "PBEsol": 9.73}], "agreement": {"margin": 1.0, "all methods": {"on_each_member's_sign": {"agree": 2, "disagree": 0}, "on_each_pair's_order": {"agree": 1, "disagree": 0}}, "DD-PBE0 against HSE06": {"on_each_member's_sign": {"agree": 2, "disagree": 0}, "on_each_pair's_order": {"agree": 1, "disagree": 0}, "mean_difference": -0.45, "mean_absolute_difference_as_percent_of_the_mean_size": 0.9, "mean_absolute_difference_in_changes_between_members_as_percent_of_their_mean_size": 1.2}, "r²SCAN against HSE06": {"on_each_member's_sign": {"agree": 2, "disagree": 0}, "on_each_pair's_order": {"agree": 1, "disagree": 0}, "mean_difference": 6.45, "mean_absolute_difference_as_percent_of_the_mean_size": 13.5, "mean_absolute_difference_in_changes_between_members_as_percent_of_their_mean_size": 12.8}, "PBEsol against HSE06": {"on_each_member's_sign": {"agree": 2, "disagree": 0}, "on_each_pair's_order": {"agree": 1, "disagree": 0}, "mean_difference": -8.88, "mean_absolute_difference_as_percent_of_the_mean_size": 18.6, "mean_absolute_difference_in_changes_between_members_as_percent_of_their_mean_size": 21.5}}}]}